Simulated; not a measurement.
{"title": "Diffusion of S through Pd₂Si, as an interstitial", "series": ["Light impurities in Pd₂Si, between the sites", "S in silicides, between the sites"], "method": "Plane-wave PAW DFT in VASP 6.6.1, in a neutral periodic cell of the ideal crystal, of fixed size, with no spin–orbit coupling. The supercells have no spin, though PBEsol tested the guest's main structures for a moment. The learned potentials PET-OMat-S 1.0 and PET-MAD-S 1.6 proposed structures and shaped the optimiser's steps, and give none of the values. r²SCAN relaxed them with quicker settings: a coarse 2×2×2 k-mesh, a smearing of 0.2 eV, a cutoff of 400 eV, and softer PAW datasets, some with fewer semicore shells. Those also gave the guest's force constants, by central differences with the host held still. Its final energies are single points at 500 eV, with the recommended or harder datasets, on a 5×5×4 mesh in the coarse mesh's density (Harris's energy), extrapolated from a smearing of 0.1 eV to none. For those each structure was given any symmetry that it had within 0.1 Å, and stretched to those datasets' lattice, which was relaxed at 800 eV. r²SCAN+rVV10, PBEsol and RPBE gave single points at those structures on the coarse mesh, stretched to each one's own lattice (for r²SCAN+rVV10 only to first order, by the pressure), and take r²SCAN's correction for the mesh and its force constants. Each relaxed its own gases and elements.", "search": "Between them the potentials found 19 forms and tried 150 paths. r²SCAN's runs on those that could matter numbered 116 for single points, 3 for relaxations and 17 for searches for saddles. Each new saddle that converged was followed down to its ends. Twenty random cases were searched again, harder and from another seed but with the same potentials. They gave no path that was over 0.02 eV (1%) lower. The guest may push out a host atom that stays near, but the crystal has no other defect. In a real film, grain boundaries are often much faster than the lattice.", "definitions": "A migration barrier is the highest saddle of the lowest path found on which the guest can travel without end in those directions, over its lowest form. Directions are on the conventional cell's three axes. The diffusivity is a lone interstitial's, from harmonic transition-state theory for each hop found, summed over the crystal's network of them. It counts only the guest's own vibrations, and leaves out the host's, tunnelling, recrossing, expansion, melting and changes of phase. The theory fails where a barrier is under a few kT, and an error of 0.1 eV is 0.75 decades at 400 °C. The activation energy and D₀ are those of the tangent to ln D against 1/kT. The permeability is the interstitials' steady flux times a film's thickness, with 1 bar of each named gas on one side and no guest on the other. It assumes a dilute solution, surfaces in equilibrium with the gases, and that no compound of the guest forms, so under a reactive gas it's only a coefficient, to be scaled down to the guest's real activity. A relaxation volume is the defect's swelling of the crystal at a fixed shape: the rise in the cell's pressure times its volume, over the bulk modulus for an even scaling of the perfect crystal. A free crystal's can differ much where the crystal is anisotropic or its atoms shift under pressure, and a small one even in sign. The strain energy is roughly what the even swelling would release, and hasn't been taken off.", "known_errors": "We found no sound measurement for this sort of guest and host, so these values are unchecked. In tests, a still finer mesh moved barriers by up to 0.04 eV (3%) in eight cases, harder datasets at 600 eV by up to 0.01 eV (1%) in six, and a self-consistent density by as much in five. The fine mesh's own correction can be 0.2 eV (about 10%), so the path that the coarse one chose may not be quite the lowest. The cell's size wasn't tested. Relaxation volumes come from the coarse mesh, and were up to 12% off for five interstitials, and probably about 20% for copper's vacancy, though one doubtful test gave 50%. A hop that seemed to lie well under the highest had only one single point, which can miss its top.", "doubts": ["Some of these results are doubtful; see the notes after them."], "host": {"name": "Pd₂Si", "structure": "Fe₂P type", "space_group": "P-62m (189)", "r²SCAN lattice constants, Å": [6.475, 6.475, 3.509], "r²SCAN bulk modulus, under a uniform stretch with no relaxation, GPa": 197, "supercell": "108 sites, about 11 Å or more from their images", "formation energy, eV per atom": {"r²SCAN": -0.69, "r²SCAN+rVV10": -0.7, "PBEsol": -0.76, "RPBE": -0.66}, "r²SCAN mean Bader charges, e": {"Pd": -0.39, "Si": 0.77}}, "traps": "In r²SCAN, the Pd vacancy binds this guest by 0.46 eV. In r²SCAN, the Si vacancy binds this guest by 2.32 eV. Such traps lower the effective diffusivity, but not the steady permeation by interstitials.", "values": {"migration barrier along [0 0 1], eV": {"static": {"r²SCAN": 2.73, "r²SCAN+rVV10": 2.85, "PBEsol": 2.82, "RPBE": 2.49}, "with zero-point energies": {"r²SCAN": 2.73, "r²SCAN+rVV10": 2.85, "PBEsol": 2.82, "RPBE": 2.49}}, "agreement": "r²SCAN, r²SCAN+rVV10, PBEsol and RPBE put the lowest static barrier from 2.49 to 2.85 eV, a spread of 13% of r²SCAN's value.", "directions": "No way in all three dimensions was established.", "diffusivity in the fastest direction": {"direction, in r²SCAN at 400 °C": "along [0 0 1]", "log₁₀ D, with D in m²/s": {"100 °C": {"r²SCAN": -43.4, "r²SCAN+rVV10": -45.0, "PBEsol": -44.6, "RPBE": -40.1}, "400 °C": {"r²SCAN": -27.0, "r²SCAN+rVV10": -27.8, "PBEsol": -27.6, "RPBE": -25.1}, "800 °C": {"r²SCAN": -19.3, "r²SCAN+rVV10": -19.9, "PBEsol": -19.7, "RPBE": -18.2}}, "activation energy at 400 °C, eV": {"r²SCAN": 2.74, "r²SCAN+rVV10": 2.85, "PBEsol": 2.83, "RPBE": 2.49}, "log₁₀ D₀ at 400 °C, with D₀ in m²/s": {"r²SCAN": -6.5, "r²SCAN+rVV10": -6.5, "PBEsol": -6.5, "RPBE": -6.5}}, "log₁₀ of the permeability in the fastest direction, in atoms m⁻¹ s⁻¹": {"under S₂": {"100 °C": {"r²SCAN": -29.7, "r²SCAN+rVV10": -29.6, "PBEsol": -30.1, "RPBE": -29.3}, "400 °C": {"r²SCAN": -8.7, "r²SCAN+rVV10": -8.7, "PBEsol": -9.0, "RPBE": -8.5}, "800 °C": {"r²SCAN": 1.1, "r²SCAN+rVV10": 1.1, "PBEsol": 0.9, "RPBE": 1.2}}, "under H₂S and H₂": {"100 °C": {"r²SCAN": -37.6, "r²SCAN+rVV10": -37.5, "PBEsol": -40.0, "RPBE": -36.6}, "400 °C": {"r²SCAN": -12.1, "r²SCAN+rVV10": -12.0, "PBEsol": -13.4, "RPBE": -11.5}, "800 °C": {"r²SCAN": -0.1, "r²SCAN+rVV10": -0.1, "PBEsol": -1.0, "RPBE": 0.2}}}}, "the lowest form, in r²SCAN": {"form": "The guest lies 1.33 Å from the nearest site, which is one of Si. Sites with no atom of their own within 0.7 Å: Si (1.3 Å from the guest), Si (2.2 Å from the guest). An atom of Si (2.2 Å from the guest) lies off the sites, or shares one. An atom of Si (3.2 Å from the guest) lies off the sites, or shares one.", "guest's nearest atoms' distances, Å": {"Si": [2.23], "Pd": [2.38, 2.38, 2.38, 2.76, 2.76, 2.76]}, "guest's Bader charge, e": -0.72, "guest's Bader volume, Å³": 15.6, "quanta of the guest's vibrations, meV": [30, 32, 32], "relaxation volume, Å³": 19.3, "strain energy of the fixed cell, eV": 0.15, "atoms around the guest (x y z from it, Å)": "Si 0.00 0.00 2.23; Pd -0.67 -2.24 -0.45; Pd -1.60 1.71 -0.45; Pd 2.28 0.54 -0.45; Pd -2.35 -0.43 1.39; Pd 1.54 -1.82 1.39; Pd 0.80 2.24 1.39; Si 0.00 0.00 -3.19; Pd -2.27 -0.41 -2.23; Pd 1.49 -1.76 -2.23; Pd 0.78 2.17 -2.23"}, "the highest saddle for travel along [0 0 1], in r²SCAN": {"on a hop in which": "the guest moves 1.64 Å and an atom of Si moves 1.53 Å", "form": "The guest lies 0.87 Å from the nearest site, which is one of Si. Site with no atom of its own within 0.7 Å: Si (0.9 Å from the guest). An atom of Si (2.1 Å from the guest) lies off the sites, or shares one.", "guest's nearest atoms' distances, Å": {"Si": [2.06], "Pd": [2.22, 2.32, 2.59, 2.62]}, "guest's Bader charge, e": -0.84, "guest's Bader volume, Å³": 16.3, "quanta of the guest's vibrations across the path, meV": [36, 59], "relaxation volume, Å³": 28.5, "strain energy of the fixed cell, eV": 0.33, "atoms around the guest (x y z from it, Å)": "Si 2.00 -0.32 -0.37; Pd -1.97 -0.84 -0.60; Pd -1.03 1.43 1.50; Pd 1.54 2.03 -0.45; Pd -0.77 1.27 -2.16; Pd -0.03 -2.41 1.28; Si -2.61 1.59 -0.45; Pd -0.03 -2.45 -2.23; Pd 2.29 -2.52 -0.53; Si 0.67 -0.36 3.38; Pd 3.11 0.26 1.51"}, "path": {"about": "These hops can be repeated without end, with any steps between forms that differ by under 0.35 Å, which are taken to have no barrier and aren't listed. Energies here are r²SCAN's with the quicker settings, which can be 0.1 eV or more off, over form A, which is the lowest. A form with no energy wasn't fully relaxed in DFT, and its shape may be a learned potential's.", "forms": {"A": {"energy, eV": 0.0, "form": "The guest lies 1.33 Å from the nearest site, which is one of Si. Sites with no atom of their own within 0.7 Å: Si (1.3 Å from the guest), Si (2.2 Å from the guest). An atom of Si (2.2 Å from the guest) lies off the sites, or shares one. An atom of Si (3.2 Å from the guest) lies off the sites, or shares one.", "guest's nearest atoms' distances, Å": {"Si": [2.23], "Pd": [2.38, 2.38, 2.38, 2.76, 2.76, 2.76]}}, "B": {"energy, eV": null, "form": "The guest lies 1.02 Å from the nearest site, which is one of Si. Site with no atom of its own within 0.7 Å: Si (1.0 Å from the guest). An atom of Si (2.0 Å from the guest) lies off the sites, or shares one.", "guest's nearest atoms' distances, Å": {"Si": [2.05], "Pd": [2.21, 2.31, 2.34, 2.43]}}}, "hops": [{"from": "A", "to": "B", "in which": "the guest moves 1.64 Å and an atom of Si moves 1.53 Å", "top, eV": 2.69}, {"from": "B", "to": "A", "in which": "the guest moves 1.64 Å and an atom of Si moves 1.53 Å", "top, eV": 2.69}, {"from": "A", "to": "A", "top, eV": null, "note": "No saddle was shown to join these forms. The path is a learned potential's or a straight one, which DFT checked only by single points."}]}, "notes_on_the_results": {"doubts": ["The fixed cell holds 0.33 eV of strain with the highest saddle, and in a larger one its energy would probably be lower by half of that or more."]}, "run_times": ["a perfect crystal, relaxed in r²SCAN in VASP, 4 runs (1 to 9 atoms): 72 to 520 s each on 32 vCPUs (AMD EPYC, Intel Xeon).", "a perfect crystal, relaxed in PBEsol in VASP, 3 runs (1 to 9 atoms): 35 to 534 s each on 32 vCPUs (AMD EPYC, Intel Xeon).", "a perfect crystal, relaxed in RPBE in VASP, 3 runs (1 to 9 atoms): 33 to 388 s each on 32 vCPUs (AMD EPYC, Intel Xeon).", "a perfect crystal, relaxed in r²SCAN+rVV10 in VASP, 3 runs (1 to 9 atoms): 38 to 1,070 s each on 32 vCPUs (AMD EPYC, Intel Xeon).", "a reference gas, relaxed in r²SCAN in VASP, with its vibrations, 3 runs (2 to 3 atoms): 197 to 384 s each on 16 vCPUs (AMD EPYC).", "a reference gas, relaxed in PBEsol in VASP, with its vibrations, 3 runs (2 to 3 atoms): 159 to 232 s each on 16 vCPUs (AMD EPYC).", "a reference gas, relaxed in RPBE in VASP, with its vibrations, 3 runs (2 to 3 atoms): 90 to 222 s each on 16 vCPUs (AMD EPYC, Intel Xeon).", "a reference gas, relaxed in r²SCAN+rVV10 in VASP, with its vibrations, 3 runs (2 to 3 atoms): 550 to 1,131 s each on 16 vCPUs (AMD EPYC, Intel Xeon).", "single points in r²SCAN and r²SCAN+rVV10 in VASP, with Bader charges by critic2, and r²SCAN's levels on the fine mesh, 3 runs (108 to 109 atoms): 1,565 to 5,775 s each on 32 vCPUs (Intel Xeon).", "a PBEsol single point in VASP, on the coarse mesh, 3 runs (108 to 109 atoms): 611 to 723 s each on 16 vCPUs (AMD EPYC).", "a RPBE single point in VASP, on the coarse mesh, 3 runs (108 to 109 atoms): 646 to 792 s each on 16 vCPUs (AMD EPYC).", "a search for forms and paths with the learned potential PET-OMat-S 1.0, which only proposes structures (109 atoms): 2,132 s on 8 vCPUs (Intel Xeon).", "a search for forms and paths with the learned potential PET-MAD-S 1.6, which only proposes structures (109 atoms): 1,637 s on 8 vCPUs (Intel Xeon).", "the choice of the next runs, with any further paths from the learned potential PET-OMat-S 1.0, 20 runs: 2 to 325 s each on 4 vCPUs (AMD EPYC, Intel Xeon).", "a r²SCAN single point in VASP, to screen a proposed structure, 116 runs (109 atoms): 373 to 1,390 s each on 16 vCPUs (AMD EPYC, Intel Xeon).", "a r²SCAN relaxation in VASP, with the guest's force constants, 3 runs (109 atoms): 2,091 to 2,353 s each on 32 vCPUs (AMD EPYC).", "a r²SCAN search for a saddle in VASP, with the guest's force constants and a descent to its ends, 13 runs (109 atoms): 1,832 to 11,833 s each on 32 vCPUs (AMD EPYC, Intel Xeon).", "a r²SCAN search for a saddle in VASP, from an elastic band, with the guest's force constants and a descent to its ends, 4 runs (109 atoms): 11,104 to 20,212 s each on 32 vCPUs (AMD EPYC, Intel Xeon).", "PBEsol single points in VASP, with and without spin, 2 runs (109 atoms): 1,564 to 1,566 s each on 16 vCPUs (AMD EPYC)."]}